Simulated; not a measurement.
{"formula": "Au3O4", "space_group": "P2_1/c", "property": "magnetic ground state among collinear orders", "method": {"name": "r²SCAN", "program": "dft", "known_error": "On oxides and halides that come out as metals without a U in our tests, it told rightly whether a magnet has a net moment or is an antiferromagnet in 25 of 44, and gave moments to 32 of 38 that have no magnetic order. Its competing phases and elements may have used one too. Put on one zero, their energies agreed within 0.13 meV per atom in nine of ten, but about one magnetic run in fifty ended in another state."}, "notes": ["The moments are spins alone, and a site's is that within a sphere whose radius is about 0.4 of its atom's shortest bond.", "A label such as Au2 counts that element's sites, in the structure's order.", "The values with spin–orbit coupling rest on a further run, with no atom moved and the spins started along c. All the others leave it out.", "Without a U, r²SCAN can turn an insulating oxide or halide with moments into a metal.", "r²SCAN can give a metal moments that are too large, or that the real one lacks, and can choose the wrong order."], "caution": "Some of these results are doubtful; see the notes after them.", "values": {"magnetic_order": "ferromagnetic", "kind_of_order_is_decided_in_this_method": false, "net_moment_μB_per_formula_unit": 0.57, "magnetisation_T": 0.068, "site_moments_μB": {"Au2": 0.13, "O1": 0.05, "O2": 0.08}, "spin_polarisation_at_fermi_level_percent": -1, "with_spin_orbit": {"net_spin_moment_μB_per_formula_unit": 0.52}, "without_it_on_the_same_k_points": {"net_spin_moment_μB_per_formula_unit": 0.56}, "list_of_orders": [{"order": "parallel spins", "energy_meV_per_magnetic_atom": 0}, {"order": "no moments", "energy_meV_per_magnetic_atom": 4.1}]}, "structure": {"cell": {"a": 3.938, "b": 9.097, "c": 5.691, "beta": 106.13}, "sites": [["Au", "2a", 0, 0, 0], ["Au", "4e", 0.283, 0.1374, 0.5524], ["O", "4e", 0.0629, 0.19, 0.8318], ["O", "4e", 0.4485, 0.0456, 0.2704]], "relaxed_in": "r²SCAN", "starting_structure": "a guess, made by putting other elements into another crystal's structure, and relaxing or resizing it with learned potentials"}, "ground_state": {"method": "r²SCAN", "program": "dft", "energy_above_hull_meV_per_atom": 50}, "notes_on_the_results": {"notes": ["By their coarse meshes of k-points, the list's energies can be several meV off.", "The polarisation is averaged over about 0.1 eV, and is negative since it favours the minority spin.", "The magnetic order is undecided, since the lowest states are too close to rank with confidence. One of them has no moments, and the values are for another.", "This is the lowest state found from eight collinear starts. The list's distances and energies, per magnetic atom, are from rougher runs with fewer k-points, on the structure relaxed from parallel spins. With the two compared states relaxed and with the full k-points, the best other state lies 2.7 meV per magnetic atom higher. The atoms that count as magnetic here are 2/3 of the Au."]}}